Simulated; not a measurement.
{"step": "chain-C6* → CCCC* + C2*", "abbreviations": {"chain-C6": "a chain of bare carbon atoms, C6"}, "face": "Ir(211)", "method": "r²SCAN+rVV10 single points in two plane-wave PAW programs, our DFT code and VASP 6.6.1 (at 600 eV, mostly on its GW or hard potentials, with real-space projectors and from a rough start in RPBE), on a saddle and the minima on its two sides, as rev-vdW-DF2 made them from a learned potential's path. They share the slab of 72 atoms, the k-mesh and the smearing. Both values are without spin, so that they can be compared. rev-vdW-DF2 found no moment at the saddle, though r²SCAN may have a lower, magnetic state. The minima needn't be the lowest states of the reactants and products, and a star marks what is adsorbed. This tests the programs, and says nothing of the functional's own error.", "bonded": {"before": "C to 3 Ir (×2); C to 1 Ir (×2); C to 2 Ir", "top": "C to 3 Ir (×2); C to 1 Ir (×2); C to 2 Ir", "after": "C to 3 Ir (×2); C to 1 Ir; C to 2 Ir (×2)"}, "top_above_the_minimum_before_it_eV": {"our DFT code": 0.489, "VASP": 0.493, "difference": "0.004 eV, 0.8% of their mean size"}, "top_above_the_minimum_after_it_eV": {"our DFT code": 1.46, "VASP": 1.458, "difference": "0.002 eV, 0.1% of their mean size"}, "run_times": ["r²SCAN+rVV10 single point on a slab in our DFT code, with a search for lower electronic states, 3 runs (78 atoms): 189 to 408 s each on 16 vCPUs (AMD EPYC, Intel Xeon)."]}